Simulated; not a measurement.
{"series": "Single impacts of an atom at 25 eV on Si(100)-(2×1), with one Cl on each dimer atom, along the normal, aimed at a point 0.1 Å from the highest Si atom", "what_changes": "the projectile", "about": "These values are gathered from the members' own records, and the series may have further members that aren't given here. A pair of members is compared in the methods that have both. The methods disagree on it if two put it in opposite orders, each by more than any stated margin, and it's otherwise too close to tell if one is within that margin. Signs are counted likewise. A percentage is null where the mean size is within the margin. Agreement between methods doesn't show that they're right.", "quantities": [{"quantity": "the share of its energy that the projectile takes away, in %", "methods_and_checks": ["Each value is from one trajectory of a neutral atom into a slab at rest, by Born–Oppenheimer dynamics in VASP in the functional that is named. It hasn't been checked against measurements. The periodic cells are small, which can change what leaves and the damage. Such cells were tested against much larger ones with Ar, on a learned potential. Where either cell lost an atom off its top, both lost as many in about 70%. The counts of broken bonds differed by 28% of their mean. Bonds are judged by distance."], "members": [{"member": "H", "note": "In r²SCAN: The H goes right through the slab, and keeps 22.52 eV (90.1% of its energy). Nothing else leaves within 111 fs. No bond is left broken or new. Its own record lists a doubt."}, {"member": "He", "note": "In r²SCAN: The He is reflected, and keeps 9.60 eV (38.4% of its energy). Nothing else leaves within 541 fs. Once relaxed, atoms of the slab that have moved by over 1 Å: 1 Si and 1 Cl (the deepest began level with the host's top). The furthest move is 2.92 Å. Bonds between its remaining atoms that are broken: 2 Si–Si. New ones: none.", "r²SCAN": 38.4}, {"member": "F", "note": "In r²SCAN: The F stays, and once relaxed lies 1.4 Å above the host's top, bonded to 1 Si (1.61 Å). Knocked off the top: Cl. Once relaxed, atoms of the slab that have moved by over 1 Å: 2 Cl (the deepest began 1.9 Å above the host's top). The furthest move is 3.81 Å. Bonds between its remaining atoms that are broken: 1 Si–Si and 1 Si–Cl. New ones: 2 Si–Cl (2.20 to 2.28 Å).", "r²SCAN": 0.0}, {"member": "Ne", "note": "In r²SCAN: The Ne is reflected, and keeps 1.05 eV (4.2% of its energy). Nothing else leaves within 527 fs. Once relaxed, atoms of the slab that have moved by over 1 Å: 2 Si and 4 Cl (the deepest began level with the host's top). The furthest move is 4.74 Å. Bonds between its remaining atoms that are broken: 3 Si–Si and 2 Si–Cl. New ones: 4 Si–Cl (2.14 to 2.39 Å). Its own record lists a doubt.", "r²SCAN": 4.2}, {"member": "Cl", "note": "In r²SCAN: The Cl stays, and once relaxed lies 2.0 Å above the host's top, bonded to 1 Si (2.06 Å). Nothing leaves within 650 fs. Once relaxed, atoms of the slab that have moved by over 1 Å: 2 Cl (the deepest began 1.9 Å above the host's top). The furthest move is 3.29 Å. Bonds between its remaining atoms that are broken: 1 Si–Si and 1 Si–Cl. New ones: 1 Si–Cl (2.08 Å).", "r²SCAN": 0.0}, {"member": "Ar", "note": "In r²SCAN: The Ar is reflected, and keeps 0.42 eV (1.7% of its energy). Nothing else leaves within 449 fs. Once relaxed, atoms of the slab that have moved by over 1 Å: 2 Cl (the deepest began 1.9 Å above the host's top), of which 2 took a like atom's place. The furthest move is 3.89 Å. Bonds between its remaining atoms that are broken: 2 Si–Cl. New ones: 2 Si–Cl (2.06 Å). That is only a rearrangement, within 0.2 eV of the untouched slab's energy. Its own record lists a doubt.", "r²SCAN": 1.7}, {"member": "Br", "note": "In r²SCAN: The Br stays, and once relaxed lies 1.4 Å above the host's top, bonded to 2 Si (2.34 to 2.49 Å). Nothing leaves within 438 fs. Once relaxed, atoms of the slab that have moved by over 1 Å: 1 Si and 3 Cl (the deepest began level with the host's top). The furthest move is 3.91 Å. Bonds between its remaining atoms that are broken: 2 Si–Si and 1 Si–Cl. New ones: 2 Si–Cl (2.16 to 2.26 Å). Its own record lists a doubt.", "r²SCAN": 0.0, "PBEsol": 0.0, "RPBE": 0.0}, {"member": "Kr", "note": "In r²SCAN: The Kr is reflected, and keeps 1.15 eV (4.6% of its energy). Nothing else leaves within 629 fs. Once relaxed, atoms of the slab that have moved by over 1 Å: 1 Cl (it began 1.9 Å above the host's top). The furthest move is 8.95 Å. Bonds between its remaining atoms that are broken: 1 Si–Cl and 1 Si–Si. New ones: 2 Si–Cl (2.12 to 2.16 Å).", "r²SCAN": 4.6, "PBEsol": 4.5, "RPBE": 5.9}, {"member": "Xe", "note": "In r²SCAN: The Xe is reflected, and keeps 2.83 eV (11.3% of its energy). Nothing else leaves within 654 fs. Once relaxed, atoms of the slab that have moved by over 1 Å: 1 Cl (it began 1.9 Å above the host's top). The furthest move is 8.87 Å. Bonds between its remaining atoms that are broken: 1 Si–Cl and 1 Si–Si. New ones: 2 Si–Cl (2.12 to 2.15 Å).", "r²SCAN": 11.3}], "agreement": {"margin": 1.0, "all methods": {"on_each_member's_sign": {"agree": 1, "disagree": 0, "too_close_to_tell": 1}, "on_each_pair's_order": {"agree": 1, "disagree": 0}}, "PBEsol against r²SCAN": {"on_each_member's_sign": {"agree": 1, "disagree": 0, "too_close_to_tell": 1}, "on_each_pair's_order": {"agree": 1, "disagree": 0}, "mean_difference": -0.05, "mean_absolute_difference_as_percent_of_the_mean_size": 2.2, "mean_absolute_difference_in_changes_between_members_as_percent_of_their_mean_size": 2.2}, "RPBE against r²SCAN": {"on_each_member's_sign": {"agree": 1, "disagree": 0, "too_close_to_tell": 1}, "on_each_pair's_order": {"agree": 1, "disagree": 0}, "mean_difference": 0.65, "mean_absolute_difference_as_percent_of_the_mean_size": 28.3, "mean_absolute_difference_in_changes_between_members_as_percent_of_their_mean_size": 28.3}}}, {"quantity": "the projectile's greatest depth beneath the host's highest atom, in Å", "methods_and_checks": ["Each value is from one trajectory of a neutral atom into a slab at rest, by Born–Oppenheimer dynamics in VASP in the functional that is named. It hasn't been checked against measurements."], "members": [{"member": "H", "note": "It goes right through the slab. Its own record lists a doubt."}, {"member": "He", "r²SCAN": 0.15}, {"member": "F", "r²SCAN": 0.59}, {"member": "Ne", "note": "Its own record lists a doubt.", "r²SCAN": -2.14}, {"member": "Cl", "r²SCAN": -0.7}, {"member": "Ar", "note": "Its own record lists a doubt.", "r²SCAN": -1.89}, {"member": "Br", "note": "Its own record lists a doubt.", "r²SCAN": 0.54, "PBEsol": 1.13, "RPBE": 0.89}, {"member": "Kr", "r²SCAN": -0.4, "PBEsol": -0.15, "RPBE": -0.37}, {"member": "Xe", "r²SCAN": -0.1}], "agreement": {"margin": 0.1, "all methods": {"on_each_member's_sign": {"agree": 2, "disagree": 0}, "on_each_pair's_order": {"agree": 1, "disagree": 0}}, "PBEsol against r²SCAN": {"on_each_member's_sign": {"agree": 2, "disagree": 0}, "on_each_pair's_order": {"agree": 1, "disagree": 0}, "mean_difference": 0.42, "mean_absolute_difference_as_percent_of_the_mean_size": 89.4, "mean_absolute_difference_in_changes_between_members_as_percent_of_their_mean_size": 36.2}, "RPBE against r²SCAN": {"on_each_member's_sign": {"agree": 2, "disagree": 0}, "on_each_pair's_order": {"agree": 1, "disagree": 0}, "mean_difference": 0.19, "mean_absolute_difference_as_percent_of_the_mean_size": 40.4, "mean_absolute_difference_in_changes_between_members_as_percent_of_their_mean_size": 34.0}}}, {"quantity": "the greatest kinetic energy of any of the slab's atoms, in eV", "methods_and_checks": ["Each value is from one trajectory of a neutral atom into a slab at rest, by Born–Oppenheimer dynamics in VASP in the functional that is named. It hasn't been checked against measurements."], "members": [{"member": "H", "note": "Its own record lists a doubt.", "r²SCAN": 1.48}, {"member": "He", "r²SCAN": 5.63}, {"member": "F", "r²SCAN": 10.18}, {"member": "Ne", "note": "Its own record lists a doubt.", "r²SCAN": 11.98}, {"member": "Cl", "r²SCAN": 14.35}, {"member": "Ar", "note": "Its own record lists a doubt.", "r²SCAN": 14.95}, {"member": "Br", "note": "Its own record lists a doubt.", "r²SCAN": 13.71, "PBEsol": 14.12, "RPBE": 13.23}, {"member": "Kr", "r²SCAN": 13.6, "PBEsol": 13.84, "RPBE": 13.39}, {"member": "Xe", "r²SCAN": 11.66}], "agreement": {"margin": 0.2, "all methods": {"on_each_member's_sign": {"agree": 2, "disagree": 0}, "on_each_pair's_order": {"agree": 0, "disagree": 0, "too_close_to_tell": 1}}, "PBEsol against r²SCAN": {"on_each_member's_sign": {"agree": 2, "disagree": 0}, "on_each_pair's_order": {"agree": 0, "disagree": 0, "too_close_to_tell": 1}, "mean_difference": 0.325, "mean_absolute_difference_as_percent_of_the_mean_size": 2.4, "mean_absolute_difference_in_changes_between_members_as_percent_of_their_mean_size": null}, "RPBE against r²SCAN": {"on_each_member's_sign": {"agree": 2, "disagree": 0}, "on_each_pair's_order": {"agree": 0, "disagree": 0, "too_close_to_tell": 1}, "mean_difference": -0.345, "mean_absolute_difference_as_percent_of_the_mean_size": 2.5, "mean_absolute_difference_in_changes_between_members_as_percent_of_their_mean_size": null}}}, {"quantity": "the potential energy at the step with the greatest force on the projectile, in eV", "methods_and_checks": ["Single points in VASP on structures from one r²SCAN trajectory for each member, counted from the slab at rest and the projectile far away. All the methods share those structures, and what an impact leaves is partly chance, so their agreement doesn't make a jump between members a trend. No such energy has been checked against a measurement."], "members": [{"member": "H", "note": "Its own record lists a doubt.", "r²SCAN": 14.46, "r²SCAN+rVV10": 14.43, "PBEsol": 14.25, "RPBE": 14.63}, {"member": "He", "r²SCAN": 17.25, "r²SCAN+rVV10": 17.2, "PBEsol": 16.91, "RPBE": 17.62}, {"member": "F", "r²SCAN": 9.5, "r²SCAN+rVV10": 9.41, "PBEsol": 8.55, "RPBE": 9.72}, {"member": "Ne", "note": "Its own record lists a doubt.", "r²SCAN": 12.24, "r²SCAN+rVV10": 12.16, "PBEsol": 11.61, "RPBE": 12.36, "HSE06": 12.16}, {"member": "Cl", "r²SCAN": 9.57, "r²SCAN+rVV10": 9.43, "PBEsol": 8.7, "RPBE": 9.79}, {"member": "Ar", "note": "Its own record lists a doubt.", "r²SCAN": 10.74, "r²SCAN+rVV10": 10.63, "PBEsol": 10.01, "RPBE": 10.84}, {"member": "Br", "note": "Its own record lists a doubt.", "r²SCAN": 6.72, "r²SCAN+rVV10": 6.56, "PBEsol": 5.91, "RPBE": 6.99}, {"member": "Kr", "r²SCAN": 7.79, "r²SCAN+rVV10": 7.66, "PBEsol": 7.2, "RPBE": 7.98}, {"member": "Xe", "r²SCAN": 6.43, "r²SCAN+rVV10": 6.25, "PBEsol": 5.86, "RPBE": 6.67}], "agreement": {"margin": 0.2, "all methods": {"on_each_member's_sign": {"agree": 9, "disagree": 0}, "on_each_pair's_order": {"agree": 34, "disagree": 0, "too_close_to_tell": 2}}, "r²SCAN+rVV10 against r²SCAN": {"on_each_member's_sign": {"agree": 9, "disagree": 0}, "on_each_pair's_order": {"agree": 35, "disagree": 0, "too_close_to_tell": 1}, "mean_difference": -0.108, "mean_absolute_difference_as_percent_of_the_mean_size": 1.0, "mean_absolute_difference_in_changes_between_members_as_percent_of_their_mean_size": 1.4}, "PBEsol against r²SCAN": {"on_each_member's_sign": {"agree": 9, "disagree": 0}, "on_each_pair's_order": {"agree": 34, "disagree": 0, "too_close_to_tell": 2}, "mean_difference": -0.633, "mean_absolute_difference_as_percent_of_the_mean_size": 6.0, "mean_absolute_difference_in_changes_between_members_as_percent_of_their_mean_size": 6.7}, "RPBE against r²SCAN": {"on_each_member's_sign": {"agree": 9, "disagree": 0}, "on_each_pair's_order": {"agree": 35, "disagree": 0, "too_close_to_tell": 1}, "mean_difference": 0.211, "mean_absolute_difference_as_percent_of_the_mean_size": 2.0, "mean_absolute_difference_in_changes_between_members_as_percent_of_their_mean_size": 2.2}}}, {"quantity": "the lasting energy of the relaxed slab and of all that left it, in eV", "methods_and_checks": ["Single points in VASP on structures from one r²SCAN trajectory for each member, counted from the slab at rest and the projectile far away. All the methods share those structures, and what an impact leaves is partly chance, so their agreement doesn't make a jump between members a trend. No such energy has been checked against a measurement. The periodic cells are small, which can change what leaves and the damage. Such cells were tested against much larger ones with Ar, on a learned potential. Where either cell lost an atom off its top, both lost as many in about 70%. The counts of broken bonds differed by 28% of their mean. Bonds are judged by distance."], "members": [{"member": "H", "note": "No bond is left broken or new. Its own record lists a doubt."}, {"member": "He", "note": "One k-point couples the damage to its periodic images, so each method's value includes +0.26 eV, by which a shifted 2×2 mesh changes r²SCAN's on the same structures.", "r²SCAN": 3.91, "r²SCAN+rVV10": 3.86, "PBEsol": 3.59, "RPBE": 3.62}, {"member": "F", "note": "One k-point couples the damage to its periodic images, so each method's value includes +0.14 eV, by which a shifted 2×2 mesh changes r²SCAN's on the same structures.", "r²SCAN": 1.22, "r²SCAN+rVV10": 1.21, "PBEsol": 0.68, "RPBE": 1.28}, {"member": "Ne", "note": "One k-point couples the damage to its periodic images, so each method's value includes +0.41 eV, by which a shifted 2×2 mesh changes r²SCAN's on the same structures. Its own record lists a doubt.", "r²SCAN": 7.08, "r²SCAN+rVV10": 6.92, "PBEsol": 6.08, "RPBE": 7.21}, {"member": "Cl", "note": "One k-point couples the damage to its periodic images, so each method's value includes +0.11 eV, by which a shifted 2×2 mesh changes r²SCAN's on the same structures.", "r²SCAN": -1.21, "r²SCAN+rVV10": -1.41, "PBEsol": -1.57, "RPBE": -0.58}, {"member": "Ar", "note": "One k-point couples the damage to its periodic images, so each method's value includes +0.02 eV, by which a shifted 2×2 mesh changes r²SCAN's on the same structures. Its own record lists a doubt.", "r²SCAN": 0.02, "r²SCAN+rVV10": 0.01, "PBEsol": 0.0, "RPBE": 0.11}, {"member": "Br", "note": "It's left out, since the impact seems to leave a free electron, whose energy the k-points would overstate. Its own record lists a doubt."}, {"member": "Kr", "note": "One k-point couples the damage to its periodic images, so each method's value includes +0.23 eV, by which a shifted 2×2 mesh changes r²SCAN's on the same structures.", "r²SCAN": 5.13, "r²SCAN+rVV10": 5.03, "PBEsol": 4.32, "RPBE": 5.02}, {"member": "Xe", "note": "One k-point couples the damage to its periodic images, so each method's value includes +0.24 eV, by which a shifted 2×2 mesh changes r²SCAN's on the same structures.", "r²SCAN": 5.14, "r²SCAN+rVV10": 5.04, "PBEsol": 4.33, "RPBE": 5.02}], "agreement": {"margin": 0.3, "all methods": {"on_each_member's_sign": {"agree": 6, "disagree": 0, "too_close_to_tell": 1}, "on_each_pair's_order": {"agree": 20, "disagree": 0, "too_close_to_tell": 1}}, "r²SCAN+rVV10 against r²SCAN": {"on_each_member's_sign": {"agree": 6, "disagree": 0, "too_close_to_tell": 1}, "on_each_pair's_order": {"agree": 20, "disagree": 0, "too_close_to_tell": 1}, "mean_difference": -0.09, "mean_absolute_difference_as_percent_of_the_mean_size": 2.7, "mean_absolute_difference_in_changes_between_members_as_percent_of_their_mean_size": 2.4}, "PBEsol against r²SCAN": {"on_each_member's_sign": {"agree": 6, "disagree": 0, "too_close_to_tell": 1}, "on_each_pair's_order": {"agree": 20, "disagree": 0, "too_close_to_tell": 1}, "mean_difference": -0.551, "mean_absolute_difference_as_percent_of_the_mean_size": 16.3, "mean_absolute_difference_in_changes_between_members_as_percent_of_their_mean_size": 11.2}, "RPBE against r²SCAN": {"on_each_member's_sign": {"agree": 6, "disagree": 0, "too_close_to_tell": 1}, "on_each_pair's_order": {"agree": 20, "disagree": 0, "too_close_to_tell": 1}, "mean_difference": 0.0557, "mean_absolute_difference_as_percent_of_the_mean_size": 6.0, "mean_absolute_difference_in_changes_between_members_as_percent_of_their_mean_size": 8.9}}}]}